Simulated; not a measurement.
{"title": "Diffusion of Mo through IrSi, as an interstitial", "series": ["Guests in IrSi, between the sites", "Mo in silicides, between the sites"], "method": "Plane-wave PAW DFT in our DFT code, in a neutral periodic cell of the ideal crystal, of fixed size, at 0 K, with no zero-point energy or spin–orbit coupling. The learned potential PET-OMat-S 1.0 proposed starting structures, and gives none of the values. r²SCAN relaxed them with quicker settings: a 2×2×2 k-mesh, a smearing of 0.2 eV, coarser grids, larger cores for a host's late metals, and plane waves that fade out around 390 eV. r²SCAN's energies are single points at those structures, on a 6×6×5 mesh (interpolated from a coarser one) with that cutoff at 570 eV and a search for lower electronic and magnetic states, and are extrapolated from a smearing of 0.1 eV to none. PBEsol, RPBE and optB86b-vdW gave single points on the coarse mesh, with spin only where r²SCAN has moments and with those structures stretched to each one's own lattice, and take r²SCAN's correction for the mesh.", "search": "The potential found 32 forms and tried 97 paths between them. r²SCAN then made 30 relaxations, screened the saddles that could matter by single points, and made 23 climbing-image elastic bands, from bent starts. No saddle's vibrations were calculated. The search lets the guest push out a host atom that stays near, but adds no other defect to the ideal crystal. This is diffusion through the perfect lattice, while in a real film grain boundaries are often much faster.", "definitions": "The migration barrier is the highest saddle of the lowest path found on which the guest can travel without end, over the defect's lowest form. The highest saddle over the guest's own element is the solution energy plus the barrier. The guest comes from body-centred cubic Mo. A relaxation volume is by how much the defect would swell the crystal at a fixed shape (which the bulk modulus also assumes), and directions are on the conventional cell's three axes.", "known_errors": "Interstitials' barriers in compounds haven't been checked against measurements. In tests, a final mesh 1.6 times as dense moved 9 barriers by 0.01 eV on average (0.4% of their size, and 0.03 eV at most), and 21 vacancies' formation energies by 0.03 eV on average (1.4% of their size, and 0.13 eV at most). Cells of twice the size moved 14 barriers by 0.09 eV on average (3.0% of their size, and 0.39 eV at most), and 12 vacancies' formation energies by 0.07 eV on average (2.3% of their size, and 0.29 eV at most). VASP in our DFT code's place moved 7 barriers by 0.01 eV on average (0.3% of their size, and 0.02 eV at most), and 4 vacancies' formation energies by 0.01 eV on average (0.3% of their size, and 0.02 eV at most). The search can miss a lower path or form. Of 53 routes that a test searched again, twice as hard and with other potentials, 4 ended with a saddle or a resting form over 0.1 eV lower, and 2 with one that much higher, by up to 23% of the barrier. ", "host": {"name": "IrSi", "structure": "MnP type", "space_group": "Pnma (62)", "r²SCAN lattice constants, Å": [5.54, 3.259, 6.265], "r²SCAN bulk modulus, GPa": 242, "supercell": "96 sites, at least 11.61 Å from their images", "formation energy, eV per atom": {"r²SCAN": -0.73, "PBEsol": -0.73, "RPBE": -0.66, "optB86b-vdW": -0.65}, "r²SCAN mean Bader charges, e": {"Ir": -1.32, "Si": 1.32}, "r²SCAN chemical potentials, in eV from the pure elements'": {"Ir-rich": {"Ir": 0.0, "Si": -1.46}, "Si-rich": {"Ir": -1.46, "Si": 0.0}}}, "values": {"migration barrier, eV": {"r²SCAN": 1.5, "PBEsol": 1.48, "RPBE": 1.46, "optB86b-vdW": 1.53}, "solution energy, eV": {"r²SCAN": 3.18, "PBEsol": 3.23, "RPBE": 2.82, "optB86b-vdW": 2.86}, "highest saddle over the guest's own element, eV": {"r²SCAN": 4.68, "PBEsol": 4.7, "RPBE": 4.27, "optB86b-vdW": 4.39}, "directions": "That barrier is for travel along [0 1 0] or any equivalent.", "migration barrier in all three dimensions, eV": {"r²SCAN": 1.68, "PBEsol": 1.7, "RPBE": 1.63, "optB86b-vdW": 1.69}, "agreement": "r²SCAN, PBEsol, RPBE and optB86b-vdW put the migration barrier from 1.46 to 1.53 eV, a spread of 5% of r²SCAN's value."}, "rates": {"about": "Each is log₁₀ of a rate in s⁻¹, as ν exp(−E/kT) with that functional's energy. ν is 5.2 THz, the frequency in a sine-shaped well of the limiting hop's r²SCAN height, length and mass. That leaves out the entropy and the number of equivalent hops, which can add two or more decades, and an error of 0.1 eV is 0.75 decades at 400 °C.", "one interstitial's passages over the highest saddle": {"100 °C": {"r²SCAN": -7.5, "PBEsol": -7.3, "RPBE": -6.9, "optB86b-vdW": -7.9}, "400 °C": {"r²SCAN": 1.5, "PBEsol": 1.6, "RPBE": 1.8, "optB86b-vdW": 1.3}, "800 °C": {"r²SCAN": 5.7, "PBEsol": 5.8, "RPBE": 5.9, "optB86b-vdW": 5.5}}}, "the lowest form, in r²SCAN": {"form": "The guest lies off the sites, 1.86 Å from the nearest.", "guest's nearest atoms' distances, Å": {"Si": [2.32, 2.37, 2.37, 2.43], "Ir": [2.48, 2.48, 2.71, 2.75, 2.75, 2.81]}, "guest's Bader charge, e": 0.36, "guest's Bader volume, Å³": 12.7, "guest's moment, μB": 0.0, "relaxation volume, Å³": 23.1, "atoms around the guest (x y z from it, Å)": "Si 2.31 0.00 -0.15; Si -0.23 1.90 -1.39; Si -0.23 -1.90 -1.39; Si -1.28 0.00 2.06; Ir 0.84 2.06 1.09; Ir 0.84 -2.06 1.09; Ir 0.76 0.00 -2.60; Ir -1.96 1.84 0.56; Ir -1.96 -1.84 0.57; Ir -1.97 0.00 -2.00"}, "the highest saddle, in r²SCAN": {"on a hop in which": "an atom of Si moves 1.57 Å and the guest moves 1.43 Å", "guest's nearest atoms' distances, Å": {"Si": [2.38, 2.48, 2.58, 2.95, 3.02], "Ir": [2.47, 2.6, 2.66, 2.81, 2.97]}, "guest's Bader charge, e": 0.76, "guest's Bader volume, Å³": 13.7, "guest's moment, μB": 0.11, "relaxation volume, Å³": 21.3, "atoms around the guest (x y z from it, Å)": "Si 2.10 0.77 0.80; Ir 0.55 -1.21 2.08; Si -0.73 -0.85 -2.21; Si -0.51 2.48 -0.50; Ir 0.48 1.18 -2.27; Ir -2.19 -0.93 1.19; Ir -2.26 0.82 -1.46; Si 1.51 -2.52 0.28; Ir 0.52 2.36 1.72; Si -1.18 0.67 2.70; Ir 0.58 -2.70 -1.91; Ir -2.23 2.21 1.20"}, "path": {"about": "Energies here are r²SCAN's with the quicker settings, over form A, which is the lowest with the final ones. These hops can be repeated without end, and each round advances the guest by 1.63 Å along [0 1 0] on average.", "forms": {"A": {"energy, eV": 0.0, "form": "The guest lies off the sites, 1.86 Å from the nearest."}, "B": {"energy, eV": 1.3, "form": "The guest lies off the sites, 1.03 Å from the nearest. Empty or shared sites: Si (1.0 Å from the guest), Si (1.7 Å from the guest). An atom of Si (2.3 Å from the guest) lies off the sites, 2.25 Å from an atom of Ir. An atom of Si (2.4 Å from the guest) lies off the sites, 2.29 Å from an atom of Ir."}, "C": {"energy, eV": 1.33, "form": "The guest lies off the sites, 1.35 Å from the nearest. Empty or shared sites: Si (1.4 Å from the guest), Si (1.4 Å from the guest). An atom of Si (2.3 Å from the guest) lies off the sites, 2.18 Å from an atom of Ir. An atom of Si (2.3 Å from the guest) lies off the sites, 2.18 Å from an atom of Ir."}}, "hops": [{"from": "A", "to": "B", "in which": "an atom of Si moves 1.57 Å and the guest moves 1.43 Å", "top, eV": 1.49}, {"from": "B", "to": "C", "in which": "an atom of Si moves 1.23 Å", "top, eV": 1.52}, {"from": "C", "to": "B", "in which": "an atom of Si moves 1.23 Å", "top, eV": 1.52}, {"from": "B", "to": "A", "in which": "an atom of Si moves 1.57 Å and the guest moves 1.43 Å", "top, eV": 1.49}]}, "run_times": ["r²SCAN relaxation of the perfect supercell, in our DFT code (96 atoms): 40 s on 16 vCPUs (AMD EPYC).", "r²SCAN single points at the full cutoff, on the fine mesh with a search for lower electronic states, and on the coarse mesh, in our DFT code, 8 runs (96 to 97 atoms): 25 to 42 s each on one H100.", "single points in PBEsol, RPBE, optB86b-vdW, in our DFT code, 2 runs (96 to 97 atoms): 12 to 86 s each on one H100.", "relaxations of a reference crystal or molecule in each functional, in our DFT code, 8 runs (1 to 8 atoms): 8 to 105 s each on 8 vCPUs (AMD EPYC, Intel Xeon).", "a search for forms and paths with the learned potential PET-OMat-S 1.0, which only proposes structures, 2 runs (97 atoms): 1,133 to 1,434 s each on 8 vCPUs (AMD EPYC, Intel Xeon).", "a stretch of the search for the lowest path, which is many r²SCAN relaxations and elastic bands, in our DFT code (97 atoms): 1,034 s on one H100."]}